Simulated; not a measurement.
{"formula": "TaNb(PO4)3", "space_group": "R3c", "property": "magnetic ground state among collinear orders", "method": {"name": "r²SCAN", "program": "dft", "known_error": "On insulators without a U in our tests, it told rightly whether a magnet has a net moment or is an antiferromagnet in 124 of 135, missed measured ordered moments by 0.4 μB on average, and gave an order to 9 of 22 that really have none. Its competing phases and elements may have used one too. Put on one zero, their energies agreed within 0.13 meV per atom in nine of ten, but about one magnetic run in fifty ended in another state."}, "notes": ["The moments are spins alone, and a site's is that within a sphere whose radius is about 0.4 of its atom's shortest bond. That holds only a third to three quarters of a 4d or 5d ion's spin.", "The values with spin–orbit coupling rest on a further run, with no atom moved and the spins started along c. All the others leave it out."], "caution": "Some of these results are doubtful; see the notes after them.", "values": {"magnetic_order": "ferromagnetic", "kind_of_order_is_decided_in_this_method": false, "net_moment_μB_per_formula_unit": 1.0, "magnetisation_T": 0.048, "site_moments_μB": {"Nb": 0.47}, "with_spin_orbit": {"sizes_of_spin_moments_μB": {"Nb": 0.47}, "net_spin_moment_μB_per_formula_unit": 0.99}, "without_it_on_the_same_k_points": {"sizes_of_spin_moments_μB": {"Nb": 0.47}, "net_spin_moment_μB_per_formula_unit": 1.0}, "list_of_orders": [{"order": "parallel spins", "energy_meV_per_magnetic_atom": 0}, {"order": "spins opposed in 1/3 of the Nb–Nb pairs at 6.26 Å", "energy_meV_per_magnetic_atom": 0.3}, {"order": "spins opposed in half of the Nb–Nb pairs at 6.26 Å", "energy_meV_per_magnetic_atom": 0.5}, {"order": "spins opposed in 2/3 of the Nb–Nb pairs at 6.26 Å", "energy_meV_per_magnetic_atom": 0.5}, {"order": "spins opposed in all of the Nb–Nb pairs at 6.26 Å", "energy_meV_per_magnetic_atom": 0.8}]}, "structure": {"cell": {"a": 8.797, "c": 21.93}, "sites": [["Ta", "6a", 0, 0, -0.001], ["Nb", "6a", 0, 0, 0.2165], ["P", "18b", 0.0052, 0.287, 0.108], ["O", "18b", 0.021, 0.2028, 0.7663], ["O", "18b", 0.0328, 0.1969, 0.0521], ["O", "18b", 0.1521, 0.4666, 0.832], ["O", "18b", 0.1725, 0.4686, 0.1149]], "relaxed_in": "r²SCAN", "starting_structure": "a guess, made by putting other elements into another crystal's structure, and relaxing or resizing it with learned potentials"}, "ground_state": {"method": "r²SCAN", "program": "dft", "energy_above_hull_meV_per_atom": 0}, "notes_on_the_results": {"notes": ["By their coarse meshes of k-points, the list's energies can be several meV off.", "The lowest orders that were compared lie within 1 meV per magnetic atom of each other, so in this method the crystal would order only below about 10 K, if at all, unless other pairs of spins couple more strongly.", "The magnetic order is undecided, since the lowest states are too close to rank with confidence. One of them has opposed spins and no net moment, and the values are for another.", "This is the lowest state found from six collinear starts. The list's distances and energies, per Nb, are from rougher runs with fewer k-points, on the structure relaxed from parallel spins. With the full k-points, and relaxed only where that promised a gain, the best other state lies 0.3 meV per Nb higher. The gap depends on the order: in r²SCAN and on the same k-points, another state, with opposed spins and no net moment, has a gap that is 0.10 eV wider. In the rougher runs, an opposed order at +0.8 meV per Nb has a gap in r²SCAN that is 0.21 eV wider than parallel spins'. The list leaves out the state without moments, which lies at +378.", "Without a U, the gap in r²SCAN of a compound with moments on an open d shell can be several times too narrow."]}}